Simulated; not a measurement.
{"reaction": "SiHCl2CH3 + Al(CH3)3 → SiHCl(CH3)2 + Al(CH3)2Cl", "what": "Exchange of ligands in the gas: Cl on Si changes places with CH3 on the Al of Al(CH3)3.", "about": "One reaction of two uncharged molecules in the gas. The first is a precursor for atomic layer or chemical vapour deposition, a fragment of one or the product of its earlier exchanges, and the other a co-reactant, etchant, by-product or radical that it may meet. Such reactions run where doses overlap, and are only analogues of those on a surface. The reaction was listed by rule, so the same pair may react faster in another way, and its molecules may never have been made. Each is taken as a monomer, though some, such as BH3 and many of Al's, dimerise. Formulas show which atoms are joined, and no multiple bonds.", "method": {"program": "PySCF 2.15.1, in Gaussian basis sets with density fitting. Elements beyond Kr have scalar-relativistic core potentials, and lighter ones no relativity.", "search": "The learned potential OrbMol-v2 searched each molecule's shapes, conformers and spins. It sought the path from random guesses with the bonds half made, and by drawing the free molecules together, and followed each saddle down on both sides. Isomers of one complex are taken to interconvert freely.", "structures": "The lowest few forms of each molecule and the lowest path's saddles were relaxed in ωB97X-D3(BJ), in def2-TZVP with def2-SVP on C and H. So were that path's intermediates, and the reactants' complex and the deepest one where the potential binds them by over 34 kJ/mol, in one whole spin. That functional also gave the harmonic vibrations (by finite differences), the dipoles, the Mayer bond orders and the Hirshfeld charges, whose free atoms are spherical, spin-restricted Hartree–Fock ones.", "energies": "Single points on those structures in def2-TZVPD, with no counterpoise correction. ωB97M-V is the main method, and each molecule has the spin that is lowest in it. Open shells are unrestricted, and so is a singlet saddle, pair's complex or molecule with a partly filled d shell, where ωB97X-D3(BJ) finds that lower. Those states were tested for stability only in that functional, from which the others start. The d⁰ molecules of Cr, Ru and Os were tested too, unless a doubt says otherwise, but are taken as open shells only where all four functionals prefer that by 8 kJ/mol or more, since exact exchange favours it. Other singlet molecules are restricted and untested. r²SCAN has no exact exchange, and usually puts barriers too low. Spin–orbit coupling is left out, but for the levels of free O, OH and halogen atoms, which are from separate first-order PBE0 runs in our DFT code.", "CCSD(T)": "On restricted Hartree–Fock orbitals with a frozen core, in def2-TZVPP, plus MP2's change on going to def2-QZVPP. It isn't extrapolated to a complete basis. Transition metals' outer s and p shells, and the d shells of Ga to Br and In to I, are correlated in these valence bases with no counterpoise correction, which overbinds their saddles and complexes (by up to 26 kJ/mol, or 39%, in a few tests in MP2).", "thermal_terms": "Ideal gases at 1 bar, of rigid rotors with unscaled harmonic vibrations, each in one conformer. The entropy of modes under about 100 cm⁻¹ is damped by Grimme's formula. All the methods share these terms.", "rates": "Transition-state theory from the free reactants over each saddle, with Eckart's tunnelling. That is in series with their meeting, as hard spheres 5 Å across, and with the products' parting, by detailed balance with such a meeting (or for a single product, with its falling apart at kT/h). They're forward rates, in the limit of high pressure, with any complex in a steady state. An error of 10 kJ/mol changes one eightfold at 300 °C. The shared entropies' error can be tenfold too, and isn't in the spread."}, "known_errors": ["Against measurements on small molecules, ωB97M-V missed three of our five marks. Its reaction enthalpies are off by 7 kJ/mol on average (8%) in 27 cases with no transition metal, which passed, and by 20 (24%) in 14 with one, which missed. Its 16 rates of abstraction are off threefold on average, which passed. Its 12 other rates are off twentyfold, and their changes between like cases by 106%, which missed. The worst are its only two of transition metals: Ti(NMe2)4 with NH3 is ten million times too slow, for no known reason, and Fe(CO)4 with H2, which changes spin, 20,000 times too fast. Its 20 activation energies are off by 7 kJ/mol (42%), which missed. In that order CCSD(T), which lacks that Ti case, is off by 6%, 16%, elevenfold, eightfold and 21%. Four more cases have no calculated rate. Nearly all the rates are of silanes and germanes, and none is of Mo, W, Ru, Rh or Ir, nor of an exchange between centres, a silylation, an addition to an oxo or a transfer of O.", "In 47 random cases with a rate, most of them small, a separate search from other random starts gave one over ten times higher in 1 (2%), by 300,000 times, and over ten times lower in 2.", "DFT refines only the potential's lowest saddle for a stage, unless that fails. "], "molecules": {"SiHCl2CH3": {"spin": "singlet", "reacting_bonds": ["Si–Cl 2.05 Å, order 1.16"], "charges_e": ["Si +0.36"], "dipole_D": 2.09, "symmetry_number": 1}, "Al(CH3)3": {"spin": "singlet", "reacting_bonds": ["Al–C 1.96 Å, order 1.05"], "dipole_D": 0.01, "symmetry_number": 6}, "SiHCl(CH3)2": {"spin": "singlet", "reacting_bonds": ["Si–C 1.86 Å, order 1.13"], "charges_e": ["Si +0.37"], "dipole_D": 2.2, "symmetry_number": 1}, "Al(CH3)2Cl": {"spin": "singlet", "reacting_bonds": ["Al–Cl 2.11 Å, order 1.14"], "charges_e": ["Al +0.58"], "dipole_D": 2.18, "symmetry_number": 2}}, "reaction_enthalpy_at_298_K_kJ_mol": {"ωB97M-V": -79.6, "PW6B95-D3(BJ)": -79.7, "PBE0-D3(BJ)": -80.0, "r²SCAN-D4": -80.9, "CCSD(T)": -81.3, "range": "1.7 kJ/mol, 2% of their mean size", "signs": "agree"}, "of_which_zero_point_kJ_mol": 4.2, "reaction_entropy_at_298_K_J_mol_K": 1.7, "ωB97M-V_reaction_free_energy_at_1_bar_kJ_mol": {"100 °C": -80.5, "200 °C": -81.0, "300 °C": -81.6, "400 °C": -82.1}, "paths": [{"whole_spin": "singlet", "tries": 128, "path": "The lowest found. A lower one may exist.", "stages": [{"saddle_between": "the reactants' complex and the products' complex, by descents on the potential, whose saddle is like this one", "imaginary_mode_cm-1": "168i", "enthalpy_over_the_free_reactants_at_298_K_kJ_mol": {"ωB97M-V": 65.5, "PW6B95-D3(BJ)": 58.1, "PBE0-D3(BJ)": 57.1, "r²SCAN-D4": 60.1, "CCSD(T)": 74.9, "range": "17.8 kJ/mol, 28% of their mean size", "signs": "agree"}, "of_which_zero_point_kJ_mol": 8.9, "entropy_at_298_K_J_mol_K": -194.7, "parting": ["Si–Cl 2.32 Å, order 0.65", "Al–C 2.11 Å, order 0.54"], "forming": ["Si–C 2.19 Å, order 0.63", "Al–Cl 2.26 Å, order 0.64"], "other_bonds_between_the_two": ["Si–Al 2.81 Å, order 0.15"], "charge_on_the_first_reactants_atoms_e": -0.06, "structure_Å": "C 0.00 0.00 0.00; H -0.23 0.78 -0.74; H 1.09 0.01 0.19; H -0.27 -0.98 -0.42; Si -0.89 0.26 1.61; H -0.14 0.53 2.86; Cl -1.32 -1.74 2.23; Cl -3.10 0.39 0.91; Al -2.80 2.26 2.15; C -2.84 1.72 4.02; H -2.38 0.74 4.21; H -2.32 2.45 4.66; H -3.88 1.66 4.37; C -0.84 2.43 1.40; H -1.12 2.89 0.43; H 0.24 2.23 1.35; H -0.86 3.22 2.18; C -3.77 3.76 1.38; H -4.85 3.67 1.58; H -3.44 4.72 1.82; H -3.64 3.83 0.29"}], "lowest_complexes_found": [{"what": "the products' complex", "enthalpy_over_the_free_reactants_at_298_K_kJ_mol": {"ωB97M-V": -125.2, "PW6B95-D3(BJ)": -126.2, "PBE0-D3(BJ)": -126.9, "r²SCAN-D4": -125.1, "range": "1.8 kJ/mol, 1% of their mean size", "signs": "agree"}, "entropy_at_298_K_J_mol_K": -167.1, "parting": ["Si–Cl 3.77 Å, order 0.00", "Al–C 3.92 Å, order 0.00"], "forming": ["Si–C 1.85 Å, order 1.17", "Al–Cl 2.15 Å, order 1.00"], "other_bonds_between_the_two": ["Cl–Al 2.51 Å, order 0.36"], "charge_on_the_first_reactants_atoms_e": 0.01}, {"what": "the reactants' complex", "enthalpy_over_the_free_reactants_at_298_K_kJ_mol": {"ωB97M-V": -27.4, "PW6B95-D3(BJ)": -28.6, "PBE0-D3(BJ)": -27.8, "r²SCAN-D4": -26.1, "range": "2.5 kJ/mol, 9% of their mean size", "signs": "agree"}, "entropy_at_298_K_J_mol_K": -161.1, "parting": ["Si–Cl 2.08 Å, order 1.01", "Al–C 1.97 Å, order 1.02"], "forming": ["Si–C 3.60 Å, order 0.02", "Al–Cl 2.63 Å, order 0.25"], "charge_on_the_first_reactants_atoms_e": 0.2}]}], "rates": {"°C": [100, 200, 300, 400], "log10_rate_constant_cm3_per_molecule_and_s": {"ωB97M-V": [-25.7, -23.6, -22.1, -21.1], "PW6B95-D3(BJ)": [-24.7, -22.8, -21.5, -20.5], "PBE0-D3(BJ)": [-24.6, -22.7, -21.4, -20.5], "r²SCAN-D4": [-25.0, -23.0, -21.7, -20.7], "CCSD(T)": [-27.0, -24.6, -23.0, -21.8], "range": [2.4, 1.9, 1.6, 1.3]}, "ωB97M-V_log10_chance_per_collision": [-16.3, -14.2, -12.8, -11.8], "ωB97M-V_limited_at_300_°C_by": "a saddle", "ωB97M-V_tunnelling_factor_at_the_highest_saddle": [1.0, 1.0, 1.0, 1.0]}, "run_times": ["search over shapes, conformers and spins, with the learned potential OrbMol-v2, 4 runs (8 to 13 atoms): 17 to 28 s each on 4 vCPUs (AMD EPYC).", "ωB97X-D3(BJ) relaxations and vibrations, and single points in four functionals, in PySCF, 4 runs (8 to 13 atoms): 141 to 320 s each on 4 vCPUs (AMD EPYC).", "search for a reaction's path, with the learned potential OrbMol-v2, 2 runs (21 atoms): 504 to 623 s each on 16 vCPUs (AMD EPYC).", "ωB97X-D3(BJ) saddle search and vibrations, and single points in four functionals, in PySCF (21 atoms): 1,736 s on 8 vCPUs (AMD EPYC).", "ωB97X-D3(BJ) relaxation of a complex, its vibrations, and single points in four functionals, in PySCF, 2 runs (21 atoms): 1,167 to 1,307 s each on 8 vCPUs (AMD EPYC).", "CCSD(T) in a triple-zeta basis, and MP2 in that and a quadruple-zeta one, in PySCF (21 atoms): 9,550 s on 32 vCPUs (AMD EPYC).", "CCSD(T) in a triple-zeta basis, and MP2 in that and a quadruple-zeta one, in PySCF, 4 runs (8 to 13 atoms): 167 to 398 s each on 8 vCPUs (AMD EPYC)."]}